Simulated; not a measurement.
{"series": "The size of a vacancy of Hf in crystals with a gap, at the charge -4", "what_changes": "the host", "about": "These values are gathered from the members' own records, and the series may have further members that aren't given here. A pair of members is compared in the methods that have both. The methods disagree on it if two put it in opposite orders, each by more than any stated margin, and it's otherwise too close to tell if one is within that margin. Signs are counted likewise. A percentage is null where the mean size is within the margin. Agreement between methods doesn't show that they're right.", "quantities": [{"quantity": "the relaxation volume with the Fermi level tied to the valence band's edge, in Å³", "methods_and_checks": ["Plane-wave PAW DFT, from supercells' stresses, with each method on its own lattice. Against measurements, and as a share of their mean size, HSE06 missed the volumes of 12 dopants in Si, Ge, GaAs and diamond by 20% on average, the pressure shifts of 16 levels in Si, Ge, GaAs and InP by 19%, and the traceless dipoles of 6 defects in Si and diamond by 26%, with every clear sign right. Most of those levels' shifts are largely the band's own. No other host was checked, and so no oxide or nitride."], "members": [{"member": "monoclinic HfO2", "note": "The search had doubts of its own about this state, such as a rearranged host or a poor fit to a point charge. This volume probably depends on the supercell.", "HSE06": 9.7, "DD-r²SCAN": 11.5, "r²SCAN": 10.9}, {"member": "polar Hf0.5Zr0.5O2 with its cations ordered", "HSE06": 10.9, "DD-r²SCAN": 10.9, "r²SCAN": 10.7}, {"member": "polar orthorhombic HfO2", "note": "The search had doubts of its own about this state, such as a rearranged host or a poor fit to a point charge. This volume probably depends on the supercell.", "HSE06": 11.3, "DD-r²SCAN": 11.0, "r²SCAN": 10.8}, {"member": "zircon-type HfSiO4", "note": "The search had doubts of its own about this state, such as a rearranged host or a poor fit to a point charge. This volume probably depends on the supercell.", "HSE06": 14.1, "DD-r²SCAN": 12.9, "r²SCAN": 13.1}], "agreement": {"margin": 0.7, "all methods": {"on_each_member's_sign": {"agree": 4, "disagree": 0}, "on_each_pair's_order": {"agree": 3, "disagree": 0, "too_close_to_tell": 3}}, "DD-r²SCAN against HSE06": {"on_each_member's_sign": {"agree": 4, "disagree": 0}, "on_each_pair's_order": {"agree": 3, "disagree": 0, "too_close_to_tell": 3}, "mean_difference": 0.075, "mean_absolute_difference_as_percent_of_the_mean_size": 7.2, "mean_absolute_difference_in_changes_between_members_as_percent_of_their_mean_size": 68.4}, "r²SCAN against HSE06": {"on_each_member's_sign": {"agree": 4, "disagree": 0}, "on_each_pair's_order": {"agree": 3, "disagree": 0, "too_close_to_tell": 3}, "mean_difference": -0.125, "mean_absolute_difference_as_percent_of_the_mean_size": 6.3, "mean_absolute_difference_in_changes_between_members_as_percent_of_their_mean_size": 50.7}}}]}